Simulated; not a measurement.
{"property": "local vibrational modes of a defect", "host": "α-quartz SiO₂", "formula": "SiO2", "defect": "C on a site of O paired with Hf on a site of Si", "symbol": "C_O–Hf_Si", "charge": "+1", "space_group_of_the_host": "P3_221", "series": ["Local modes of C on a site of O paired with another defect, in α-quartz SiO₂", "Local modes of C_O–Hf_Si in α-quartz SiO₂, by charge", "Local modes of C_O–Hf_Si(+1) across hosts"], "method": "Every value is calculated by DFT, and not measured, in the plane-wave PAW program VASP 6.6.1, and is in the meta-GGA r²SCAN unless it's under another method's name. The cell has 72 sites, on the lattice of r²SCAN in our DFT code, with one mean-value k-point, a cutoff of 500 eV and the PAW files C_GW_new, Hf_sv_GW, O_GW_new and Si. Its charge has a uniform background, and its forces no correction for that. Each run began with a rough one in PBEsol, from neutral atoms, whose mismatch in charge can set off a BRMIX warning there. The form and spin that it starts from were the lowest at this charge in HSE06, in a search of many sites, shapes and spins in our DFT code, on an earlier build, in which this charge is stable for some Fermi levels. That leaves out states whose carrier spreads into the host's bands. Such a search misses a lower form in about 4% of cases. r²SCAN relaxed that start, and moved the light atom (C#1) by ±0.02 Å along three axes. The other force constants began as the perfect supercell's in r²SCAN, with guessed springs for new bonds. Those that a local mode needs were then calculated, by further moves along it, until at least 95% of it lay along calculated moves. That analysis is by our own code. To compare methods, the screened hybrid HSE06 and the GGAs PBEsol and RPBE were each set to relax the defect in that cell, and to move it there along the highest of those modes, up to three (only the highest of a degenerate set), allowing for a small change in their shape. All keep that one lattice. Each method's own would change its values. There is no dispersion term, spin–orbit coupling, temperature or zero-point expansion of the lattice.", "lab_check": "For modes of heavier atoms, r²SCAN passed a check against 45 measured lines in semiconductors, with none in an oxide. It found no mode for one. Its harmonic values of the rest were 2.0% off on average and 9% at worst, and its changes between defects in one host were 8% off, with the right sign in 269 of the 270 that were over 3%. HSE06 was about 2% off, and PBEsol and RPBE 3 to 4% too low. Over both H and heavier atoms, 45 isotope shifts were 4.6% off. Most of the measured lines were read in abstracts, reviews and tables, and no mode in a gap of the host's bands was among them.", "known_error": "In 95 defects in oxides, nitrides and other crystals with wide gaps, a cell of about twice this size changed local modes by 0.5% on average and 2.6% at most, but for one that relaxed otherwise. A 2×2×2 k-mesh changed those of about 120 defects by 0.2% on average and 3% at most. Harder PAW files at 950 eV changed 115 defects' modes by 0.5% on average and 7% at most. Moving every atom changed three defects' by at most 0.2%. A mode near a band's edge can count as local in one cell and not in another, and one can be missed if it's weakly localised, above all in a gap, or if it lies mostly on a displaced neighbour. Under 1,000 cm⁻¹ HSE06's values, which come from its forces, are now and then rough. ", "definitions": "A local mode here lies outside the perfect crystal's phonon bands (over 1% above their top, or in a gap and 2.5% clear of them), and has at least 30% of its kinetic energy on the light atoms and their neighbours. The defect's other atoms may have modes of their own, which are given apart, and only where they were calculated and lie over 2% above the bands. The point group is that of the atoms within about 3 Å of the defect, to 0.05 Å. Modes that it makes degenerate are given as one, at their mean, since the cell's shape and its k-points can split them, and can lower the point group too. Wavenumbers are harmonic unless they're called anharmonic, and are for each element's commonest isotope. Whether a mode shows in infrared absorption or Raman scattering isn't calculated. A light atom's force constants and own wavenumbers are with every other atom held, along its three principal axes, and aren't lines of a spectrum. Its quartiles are those of the wavenumbers among which its kinetic energy along that axis is shared once all atoms move. Inside the host's bands these are rough, since they rest mostly on the perfect crystal's force constants, and are no sharp lines. A small v is a vacancy.", "structure_in_r²SCAN": {"shape": "One C lies 0.76 Å from a 2-fold site of O, with 1 O at 1.37 Å, 1 Si at 1.80 Å and 1 Hf at 2.14 Å. One Hf lies between the sites, with 5 O at 1.89 to 2.42 Å and 1 C at 2.14 Å. A 4-fold site of Si is empty, 1.49 Å from the C and 1.65 Å from the Hf. Those two atoms are 2.14 Å apart.", "point_group": "C1", "atoms_Å": {"C#1": "0.000 0.000 0.000", "O#2": "0.997 0.308 0.882", "Si#3": "-0.442 -1.105 -1.357", "Hf#4": "-0.944 1.787 -0.711", "O#5": "0.834 2.344 -1.254", "O#6": "-1.597 -0.043 -2.141"}, "largest_force_left_eV/Å": 0.006}, "electrons_in_r²SCAN": {"net_spin_μB": 1, "moments_in_the_atoms'_spheres_μB": {"C#1": 0.35, "O#2": 0.11}, "least_gap_within_one_spin_at_the_k_point_eV": 2.05, "energies_of_other_net_spins_above_it_unrelaxed_eV": {"3 μB": 3.69}}, "top_of_the_host's_phonon_bands_in_r²SCAN": "1226 cm⁻¹, from the force constants of a perfect cell of 144 sites. Those lack the long-range field of the longest longitudinal optical waves, which may lie higher, or in a gap. Without that field a gap among the optical bands can also close, and a mode in it then isn't listed.", "local_modes": [{"r²SCAN_wavenumber_cm⁻¹": 1312, "degeneracy": 1, "lies": "7% above the host's phonon bands", "motion": "It mainly stretches O#2–C#1.", "shares_of_its_kinetic_energy": {"C#1": 0.58, "O#2": 0.3, "Si#3": 0.03}, "moves_for_a_longest_of_1": {"C#1": "-0.66 -0.20 -0.72", "O#2": "0.45 0.01 0.43", "Si#3": "0.03 0.09 0.12", "O#5": "0.04 0.03 -0.01"}, "changes_of_bonds_with_those_moves": {"C#1–O#2": 1.6, "C#1–Si#3": -0.98, "C#1–Hf#4": -0.37}, "direction_of_C#1's_move": "44° from the c axis", "isotopes_in_r²SCAN": [{"change": "¹³C in place of ¹²C at C#1", "wavenumber_cm⁻¹": 1283, "shift_cm⁻¹": -28.8}, {"change": "¹⁸O in place of ¹⁶O at O#2", "wavenumber_cm⁻¹": 1290, "shift_cm⁻¹": -21.4}], "by_method_cm⁻¹": {"r²SCAN": 1312, "HSE06": 1362, "PBEsol": 1331, "RPBE": 1284}, "methods'_range_as_%_of_their_mean": 5.9}], "light_atoms_in_r²SCAN": [{"atom": "C#1", "neighbours_Å": {"O#2": 1.366, "Si#3": 1.804, "Hf#4": 2.143}, "principal_axes": [{"axis": "-0.65 -0.17 -0.74", "force_constant_eV/Å²": 53.3, "own_wavenumber_cm⁻¹": 1099, "quartiles_cm⁻¹": [710, 1310, 1310]}, {"axis": "0.31 -0.95 -0.06", "force_constant_eV/Å²": 20.1, "own_wavenumber_cm⁻¹": 675, "quartiles_cm⁻¹": [640, 700, 700]}, {"axis": "-0.69 -0.27 0.67", "force_constant_eV/Å²": 6.37, "own_wavenumber_cm⁻¹": 380, "quartiles_cm⁻¹": [310, 380, 420]}]}], "bonds_by_method_Å": {"C#1–O#2": {"r²SCAN": 1.366, "HSE06": 1.355, "PBEsol": 1.354, "RPBE": 1.372}}, "host_crystal": {"primitive_cell_Å": ["4.9192 0.0000 0.0000", "-2.4596 4.2602 0.0000", "0.0000 0.0000 5.4160"], "supercell_matrices": {"72 sites": [[-1, -2, -1], [1, 2, -1], [2, 0, -1]]}}, "run_times": ["r²SCAN relaxation, force constants and local modes, in VASP, in the small cell (72 atoms): 4,485 s on 16 vCPUs (AMD EPYC).", "HSE06 relaxation and displacements, in VASP, in the small cell (72 atoms): 3,167 s on 32 vCPUs (AMD EPYC).", "PBEsol relaxation and displacements, in VASP, in the small cell (72 atoms): 1,112 s on 16 vCPUs (AMD EPYC).", "RPBE relaxation and displacements, in VASP, in the small cell (72 atoms): 657 s on 16 vCPUs (Intel Xeon).", "r²SCAN single point at another spin, in VASP, in the small cell (72 atoms): 88 s on 16 vCPUs (Intel Xeon)."]}